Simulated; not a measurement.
{"formula": "TlMgIO6", "space_group": "P312", "property": "effective masses", "method": {"name": "r²SCAN without spin–orbit coupling or phonons, as the bare bands' conductivity masses, averaged over each edge's carriers at 300 K", "program": "The DFT code and BoltzTraP2 26.3.1"}, "notes": ["A carrier's mass is the harmonic mean over directions.", "The distance to the next band is the least at one k-point, among the states within 0.1 eV of the edge.", "Coordinates of k are in the reciprocal axes of the conventional cell."], "caution": "Some of these results are doubtful; see the notes after them.", "values": {"electron_mass_mₑ": 0.24, "electron_masses_by_direction_mₑ": {"in the ab plane": 0.26, "along c": 0.22}, "electron_density_of_states_mass_mₑ": 0.24, "effective_density_of_conduction_states_at_300_K_per_cm3": 2.9e+18, "conduction_bottom_at": "Γ", "distance_to_the_next_conduction_band_eV": 4.78, "hole_mass_mₑ": 5.8, "hole_masses_by_direction_mₑ": {"in the ab plane": 16, "along c": 2.6}, "hole_density_of_states_mass_mₑ": 19, "effective_density_of_valence_states_at_300_K_per_cm3": 2e+21, "valence_top_at": "near k = (0.53, −0.06, 0.32)", "distance_to_the_next_valence_band_eV": 0.03}, "structure": {"cell": {"a": 5.185, "c": 4.689}, "sites": [["Tl", "1a", 0, 0, 0], ["Mg", "1d", "1/3", "2/3", 0.5], ["I", "1f", "2/3", "1/3", 0.5], ["O", "6l", 0.374, 0.023, 0.7237]], "relaxed_in": "r²SCAN", "starting_structure": "a guess, made by putting other elements into another crystal's structure, and relaxing or resizing it with learned potentials"}, "ground_state": {"method": "r²SCAN", "program": "dft", "energy_above_hull_meV_per_atom": 0, "magnetic_order": "none"}, "notes_on_the_results": {"notes": ["HSE06 puts the valence top near k = (0.67, −0.33, 0.17), so the holes' masses may differ from these.", "The gap of these bands, 0.89 eV, is well under HSE06's with spin–orbit coupling, 1.90, so a light band's mass is probably too light.", "The remaining notes are on the crystal's structure and ground state.", "At its size, the gap in r²SCAN is typically 20 to 40% too narrow, by our tests, and can be under half the real one."], "on_the_method": {"known_error": "We have no test on bands as narrow as its holes', whose masses depend strongly on the functional, and whose real carriers often hop as small polarons."}}, "run_times": {"this_property": ["r²SCAN single point with band energies, 4 runs (9 atoms, 252 k-points): from 9 s (bands at 38 k-points) to 20 s (bands at 118 k-points) on 4 vCPUs (Intel Xeon), summing to 57 s.", "r²SCAN single point with band energies, 3 runs (9 atoms, 252 k-points): from 8 s (bands at 292 k-points) to 17 s (bands at 320 k-points) on 16 vCPUs (Intel Xeon), summing to 39 s.", "BoltzTraP2, band interpolation and Boltzmann transport (9 atoms, 4 bands, 478 irreducible k-points): 49 s on 4 vCPUs (Intel Xeon).", "Together these used 17 vCPU-minutes."]}}